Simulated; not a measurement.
{"subject": "Segregation of Be to the Σ9 (114)[1-10] symmetric tilt boundary of Mo (bcc)", "series": ["Guests at the Σ9 (114)[1-10] symmetric tilt boundary of Mo (bcc), in which the guest changes", "Be at the grain boundaries of Mo (bcc), in which the boundary changes", "Be at the Σ9 (114)[1-10] symmetric tilt boundary of bcc metals, in which the host changes"], "method": "Plane-wave PAW r²SCAN, at a cutoff of 450 eV, with no spin–orbit coupling, zero-point energy or entropy. The periodic cell has 144 sites and one guest for every 0.84 nm² of the boundary, 8.9 Å from its images. Its size is fixed, and its second boundary, whose atoms are held, is 13.6 Å away. The learned potential PET-MAD proposed forms at the boundary from 68 starts. r²SCAN relaxed 7 of those forms, mostly the likeliest to be lowest. The perfect crystal, in a cell of 128 sites, was searched likewise. The starts had the guest both on sites and in holes, and an atom that it replaces goes to the perfect crystal. A guest beside a vacancy wasn't tried, and a large one may lie lower there. Relaxations ran to 0.015 eV/Å, looser than the program's default, on 5 k-points with a Gaussian smearing of 0.25 eV. Each energy is a single point on 24 k-points, at a smearing of 0.15 eV, with a search for lower electronic states, extrapolated to no smearing. In those the program solves a few k-points and interpolates to the rest, which isn't its default, and the search's trials take a coarser mesh. The other cells' meshes are about as dense. The other methods are such single points on r²SCAN's lowest structures, scaled to their own volume of Mo: PBEsol (300 eV, lengths × 0.9932) and RPBE (300 eV, lengths × 1.008). Neighbours are an element's atoms up to 1.25 times as far as its nearest. A Bader charge is left out where the program warned that the basins are ill-defined. A segregation energy is a form's energy less that of the guest's lowest form in the perfect crystal, so a negative one means that the boundary binds it. Whether the guest would dissolve or precipitate isn't tested.", "known_errors": "In our tests on 14 cases in metals, twice the area moved the lowest segregation energy by 0.04 eV on average (6% of the mean size, and at most 0.20 eV), and the change in the work of separation by 0.05 eV on average (5% of the mean size, and at most 0.39 eV). Harder searches on other potentials found a form over 0.05 eV lower, in the bulk or at the boundary, in none of 40 random cases, and on the faces in 1 of 40.", "lab_check": "This sort missed its lab check, of segregation energies in metals. Differences between guests' enthalpies in one metal were off by 0.43 eV, or 139% of their measured size. The median of three of our higher-energy boundaries stood for a polycrystal. Ours is the lowest site's energy at 0 K, while a measurement is made hot, and averages over many sites.", "clean_boundary": {"method": "r²SCAN", "crystal": "bcc", "sigma": 9, "disorientation_deg": 38.94, "energy_J_m2": 2.092, "excess_volume_A": 0.28, "work_of_separation_J_m2": 4.62, "roomiest_hole_radius_A": 2.16, "roomiest_hole_radius_in_the_bulk_A": 1.76, "repeat_in_coincidence_cells": 1, "found_by": "A search of 4,079 trials on interatomic potentials, ranked by the learned PET-MAD, varied the grains' slide, the boundary's number of atoms and its repeat, at the crystal's composition. r²SCAN relaxed the lowest candidates, and this is the lowest of those that ended soundly, or the simplest that ties with it."}, "in_the_perfect_crystal": [{"form": "in place of Mo", "r²SCAN": {"site_without_the_guest": {"neighbours": "14 Mo at a mean 2.91 Å", "Voronoi_volume_A3": 15.6}, "guest_to_neighbours_A": {"Mo": [2.73, 2.73, 2.73, 2.73, 2.73, 2.73, 2.73, 2.73, 3.09, 3.09, 3.1, 3.1, 3.1, 3.1]}, "guest_Voronoi_volume_A3": 15.4, "largest_move_of_the_host_A": 0.06, "guest_Bader_charge_e": 0.71}}], "at_the_boundary": [{"form": "in place of Mo, on the plane (the tightest site)", "such_places_per_nm2": 4.75, "r²SCAN": {"site_without_the_guest": {"neighbours": "11 Mo at a mean 2.78 Å", "Voronoi_volume_A3": 15.1}, "guest_to_neighbours_A": {"Mo": [2.5, 2.52, 2.53, 2.59, 2.59, 2.61, 2.61, 2.79, 2.82, 2.95, 2.95]}, "guest_Voronoi_volume_A3": 13.6, "largest_move_of_the_host_A": 0.23, "guest_Bader_charge_e": 0.72, "segregation_energy_eV": -1.23}}, {"form": "interstitial, on the plane", "such_places_per_nm2": 4.75, "r²SCAN": {"nearest_site_of_the_clean_cell_A": 2.15, "guest_to_neighbours_A": {"Mo": [2.29, 2.32, 2.32, 2.33, 2.37, 2.38, 2.38]}, "guest_Voronoi_volume_A3": 11.8, "largest_move_of_the_host_A": 0.17, "guest_Bader_charge_e": 1.1, "segregation_energy_eV": -1.02}}, {"form": "in place of Mo, 1.5 Å from the plane", "such_places_per_nm2": 4.75, "r²SCAN": {"site_without_the_guest": {"neighbours": "13 Mo at a mean 2.89 Å", "Voronoi_volume_A3": 15.7}, "guest_to_neighbours_A": {"Mo": [2.44, 2.56, 2.56, 2.65, 2.65, 2.7, 2.73, 2.75, 2.91, 2.91, 2.93]}, "guest_Voronoi_volume_A3": 14.4, "largest_move_of_the_host_A": 0.53, "segregation_energy_eV": -0.58}}, {"form": "interstitial, 1.3 Å from the plane", "such_places_per_nm2": 4.75, "r²SCAN": {"nearest_site_of_the_clean_cell_A": 1.66, "guest_to_neighbours_A": {"Mo": [2.2, 2.33, 2.33, 2.38, 2.38, 2.41]}, "guest_Voronoi_volume_A3": 12.8, "largest_move_of_the_host_A": 0.54, "guest_Bader_charge_e": 1.1, "segregation_energy_eV": -0.39}}, {"form": "interstitial, 1.5 Å from the plane", "such_places_per_nm2": 4.75, "r²SCAN": {"nearest_site_of_the_clean_cell_A": 1.24, "guest_to_neighbours_A": {"Mo": [2.2, 2.32, 2.35, 2.39, 2.39, 2.45]}, "guest_Voronoi_volume_A3": 12.8, "largest_move_of_the_host_A": 0.96, "segregation_energy_eV": -0.33}}, {"form": "near a site of Mo, whose atom it has pushed into a hole, 2.6 Å from the plane", "such_places_per_nm2": 4.75, "r²SCAN": {"site_without_the_guest": {"neighbours": "13 Mo at a mean 2.90 Å", "Voronoi_volume_A3": 16.2}, "guest_off_that_site_A": 0.79, "guest_to_neighbours_A": {"Mo": [2.3, 2.35, 2.43, 2.43, 2.5, 2.56, 2.63]}, "guest_Voronoi_volume_A3": 13.3, "largest_move_of_the_host_but_for_the_pushed_atom_A": 0.9, "guest_Bader_charge_e": 0.82, "segregation_energy_eV": -0.21}}, {"form": "in place of Mo, 0.5 Å from the plane (the roomiest site)", "such_places_per_nm2": 4.75, "r²SCAN": {"site_without_the_guest": {"neighbours": "12 Mo at a mean 3.05 Å", "Voronoi_volume_A3": 19.3}, "guest_off_that_site_A": 0.88, "guest_to_neighbours_A": {"Mo": [2.59, 2.68, 2.68, 2.72, 2.87, 2.93, 2.93, 2.95, 3.05]}, "guest_Voronoi_volume_A3": 18.5, "largest_move_of_the_host_A": 0.1, "guest_Bader_charge_e": 0.68, "segregation_energy_eV": 0.23}}], "lowest_form": {"segregation_energy_eV": {"r²SCAN": -1.23, "PBEsol": -1.13, "RPBE": -1.05}, "agreement": "The methods agree on the sign. In r²SCAN, PBEsol and RPBE the boundary binds the guest. They span 0.18 eV, or 15% of the largest."}, "cohesion": {"method": "The cell is parted at the weakest cut that was found for the clean boundary (others may be as weak) by 13 Å of vacuum, with a dipole correction, and relaxed. The change in the work of separation is the guest's energy on the faces less that in its lowest form at the boundary (Rice and Wang's measure), so a positive one strengthens it and a negative one embrittles it. This is ideal brittle parting, with no plasticity, and it matters only as far as the guest gathers there. r²SCAN relaxed 4 of the potential's forms on the faces.", "lab_check": "This sort passed its lab check, of the sign of a guest's effect on cohesion in metals. Most of those measurements are loose, and the size of the change is unchecked.", "with_the_guest_in_its_lowest_form_on_or_just_under_either_face": {"form": "added, 0.5 Å beyond the outermost plane of a face", "r²SCAN": {"guest_to_neighbours_A": {"Mo": [2.4, 2.48, 2.48, 2.55, 2.65, 2.97, 2.97]}, "largest_move_of_the_host_A": 0.14, "change_in_work_function_eV": 0.17, "segregation_energy_eV": -1.52}, "change_in_work_of_separation_eV_per_guest": {"r²SCAN": -0.3, "PBEsol": -0.28, "RPBE": -0.25}, "at_this_coverage": {"r²SCAN": {"J_m2": -0.06, "percent_of_the_clean_work": -1.2}}, "agreement": "The methods agree on the sign. In r²SCAN, PBEsol and RPBE it lowers the work of separation of the boundary. They span 0.05 eV, or 17% of the largest."}, "with_the_guest_left_where_that_cut_finds_it": {"form": "in place of Mo, 0.3 Å beneath the outermost plane of a face, though open to the vacuum", "r²SCAN": {"site_without_the_guest": {"neighbours": "5 Mo at a mean 2.65 Å"}, "guest_off_that_site_A": 0.32, "guest_to_neighbours_A": {"Mo": [2.38, 2.5, 2.5, 2.51, 2.63]}, "largest_move_of_the_host_A": 0.07, "guest_Bader_charge_e": 0.88, "change_in_work_function_eV": 0.0, "segregation_energy_eV": -1.47}, "change_in_work_of_separation_eV_per_guest": {"r²SCAN": -0.24, "PBEsol": -0.24, "RPBE": -0.21}, "at_this_coverage": {"r²SCAN": {"J_m2": -0.05, "percent_of_the_clean_work": -1.0}}, "agreement": "The methods agree on the sign. In r²SCAN, PBEsol and RPBE it lowers the work of this parting, which isn't the easiest. They span 0.03 eV, or 12% of the largest."}}, "structure": {"about": "The lowest form at the boundary, relaxed in r²SCAN, in Å, from the guest outwards. The boundary is normal to z.", "cell": [[8.912, 0.0, 0.0], [0.0, 9.452, 0.0], [0.0, 0.0, 27.294]], "atoms": "Be 0.00 0.00 0.00; Mo 0.00 -1.65 -1.88; Mo 0.00 -1.71 1.86; Mo 0.00 2.53 0.05; Mo -2.20 0.41 1.31; Mo 2.20 0.41 1.31; Mo -2.20 0.49 -1.31; Mo 2.20 0.49 -1.31; Mo 0.00 0.93 2.63; Mo 0.00 0.99 -2.64; Mo 2.09 -2.08 0.07; Mo -2.09 -2.08 0.07; Mo -2.23 2.98 1.95; Mo 2.23 2.98 1.95; Mo 2.22 -1.11 -3.41; Mo -2.22 -1.11 -3.41; Mo -2.22 -1.18 3.41; Mo 2.23 -1.18 3.41; Mo 2.23 3.04 -1.98; Mo -2.23 3.04 -1.99; Mo 0.00 -4.23 -1.35; Mo -4.46 -0.08 -0.01; Mo 0.00 -4.30 1.35; Mo 0.00 3.54 3.42; Mo 0.00 -0.57 -4.91; Mo 0.00 -0.65 4.91; Mo -2.22 1.47 4.21; Mo 2.22 1.47 4.21; Mo 0.00 3.61 -3.43; Mo 2.22 1.55 -4.21; Mo -2.22 1.55 -4.21; Mo -2.22 -3.70 -2.73; Mo 2.22 -3.70 -2.73; Mo -2.22 4.62 -0.01; Mo 2.22 4.62 -0.01; Mo 4.45 2.55 0.11; Mo -2.22 -3.77 2.72; Mo 2.22 -3.77 2.72; Mo -4.46 -1.67 -2.01; Mo -4.46 -1.72 1.98; Mo 0.00 -3.18 -4.22; Mo -4.46 0.96 2.74; Mo 0.00 -3.25 4.22; Mo -4.46 1.03 -2.74; Mo 0.00 1.97 5.66; Mo 0.00 2.05 -5.67; Mo -4.46 -4.21 -1.36; Mo -4.46 -4.27 1.34; Mo -4.46 3.55 3.42; Mo -2.22 -2.66 -5.69; Mo 2.23 -2.66 -5.69; Mo 4.46 -0.56 -4.93; Mo -4.45 -0.64 4.92; Mo 4.46 3.62 -3.43; Mo -2.22 -2.75 5.68; Mo 2.23 -2.75 5.68; Mo -2.22 4.07 4.92; Mo 2.23 4.07 4.92; Mo -2.22 -0.14 6.39; Mo -2.22 -0.05 -6.40; Mo 2.23 -0.05 -6.39; Mo 2.23 -0.14 6.39; Mo 2.23 4.15 -4.93; Mo -2.23 4.16 -4.93; Mo -4.46 -3.17 -4.23; Mo -4.45 -3.25 4.23; Mo -4.45 1.98 5.69; Mo 0.00 -2.14 -7.19; Mo -4.45 2.06 -5.70; Mo 0.00 -2.22 7.20; Mo 0.00 4.59 6.40; Mo 0.00 0.39 7.90; Mo 0.00 0.48 -7.91; Mo 0.00 4.67 -6.40; Mo -2.23 2.50 7.20; Mo 2.23 2.50 7.20; Mo -2.23 2.59 -7.20; Mo 2.23 2.59 -7.20; Mo -4.45 -2.13 -7.20; Mo -4.45 -2.22 7.20; Mo -4.45 4.59 6.40; Mo -4.45 0.39 7.91; Mo -4.45 0.48 -7.91; Mo -4.45 4.67 -6.40; Mo -2.22 -1.61 -8.68; Mo -2.22 -1.71 8.66; Mo 2.23 -1.61 -8.68; Mo 2.23 -1.71 8.66; Mo 0.00 3.01 8.66; Mo 0.00 3.11 -8.68; Mo -2.22 -4.25 -7.91; Mo 2.23 -4.25 -7.91; Mo -2.22 -4.34 7.91; Mo 2.23 -4.34 7.91; Mo -2.22 0.89 9.38; Mo 2.23 0.89 9.38; Mo -2.22 0.99 -9.38; Mo 2.23 0.99 -9.38; Mo 0.00 -3.74 -9.39; Mo 0.00 -3.84 9.38; Mo -4.45 3.01 8.66; Mo 0.00 -1.08 -10.18; Mo -4.45 3.11 -8.68; Mo 0.00 -1.18 10.17; Mo 0.01 1.42 10.89; Mo 0.01 1.52 -10.88; Mo -2.22 3.55 10.18; Mo 2.23 3.55 10.18; Mo -2.22 3.65 -10.18; Mo 2.23 3.65 -10.18; Mo -4.45 -3.74 -9.39; Mo -4.45 -3.84 9.38; Mo -4.45 -1.08 -10.18; Mo -4.45 -1.18 10.18; Mo -2.22 -3.20 -10.88; Mo 2.23 -3.20 -10.88; Mo -2.22 -3.30 10.89; Mo 2.23 -3.30 10.89; Mo -2.22 -0.61 11.60; Mo 2.23 -0.61 11.60; Mo -4.45 1.42 10.89; Mo -4.45 1.52 -10.88; Mo -2.22 -0.51 -11.65; Mo 2.23 -0.51 -11.65; Mo 0.01 4.12 11.60; Mo 0.00 4.21 -11.65; Mo 0.00 -2.67 -12.29; Mo 0.00 -2.79 12.28; Mo -2.22 1.94 12.28; Mo 2.23 1.94 12.28; Mo -2.22 2.05 -12.29; Mo 2.23 2.05 -12.29; Mo -4.45 4.12 11.60; Mo -4.45 4.21 -11.65; Mo -4.45 -2.67 -12.29; Mo -4.45 -2.79 12.28; Mo 0.00 -0.07 -13.45; Mo 0.00 2.56 13.62; Mo -2.22 -2.17 13.62; Mo 2.23 -2.17 13.62; Mo -4.45 -0.07 -13.45; Mo -2.22 4.66 -13.45; Mo 2.23 4.66 -13.45; Mo -4.45 2.56 13.62"}, "run_times": ["relaxations with the learned potential PET-MAD, which propose the guest's sites, 4 runs (128 to 144 atoms): 79 to 273 s each on 16 vCPUs (AMD EPYC, Intel Xeon).", "r²SCAN relaxation, 16 runs (128 to 145 atoms): 176 to 1,641 s each on 8 vCPUs (AMD EPYC, Intel Xeon).", "r²SCAN single point, with a search for lower electronic states, in the DFT code, 9 runs (128 to 145 atoms): 340 to 1,557 s each on 16 vCPUs (AMD EPYC, Intel Xeon).", "PBEsol stresses of the perfect crystal, for its lattice, in the DFT code (1 atoms): 5 s on 16 vCPUs (AMD EPYC).", "PBEsol single point, with a search for lower electronic states, in the DFT code, 3 runs (128 to 144 atoms): 144 to 545 s each on 16 vCPUs (AMD EPYC, Intel Xeon).", "RPBE stresses of the perfect crystal, for its lattice, in the DFT code (1 atoms): 4 s on 16 vCPUs (AMD EPYC).", "RPBE single point, with a search for lower electronic states, in the DFT code, 3 runs (128 to 144 atoms): 100 to 686 s each on 16 vCPUs (AMD EPYC, Intel Xeon).", "r²SCAN single point, with a search for lower electronic states, in the DFT code (144 atoms): 48 s on one H200.", "PBEsol single point, with a search for lower electronic states, in the DFT code, 4 runs (144 to 145 atoms): 25 to 41 s each on one H100.", "RPBE single point, with a search for lower electronic states, in the DFT code, 3 runs (144 to 145 atoms): 25 to 38 s each on one H100.", "RPBE single point, with a search for lower electronic states, in the DFT code (144 atoms): 27 s on one H200.", "r²SCAN relaxation (144 atoms): 19 s on one H200.", "r²SCAN relaxation, 2 runs (144 to 145 atoms): 21 to 29 s each on one H100.", "r²SCAN relaxation, 3 runs (144 atoms): 430 to 456 s each on 16 vCPUs (AMD EPYC).", "r²SCAN single point, with a search for lower electronic states, in the DFT code, 3 runs (144 to 145 atoms): 96 to 104 s each on one H100."]}